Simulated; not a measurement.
{"reaction": "Sc(Me-amd)3 + OH → Sc(CH3NC(CH2)NCH3)(Me-amd)2 + H2O", "what": "Abstraction in the gas: OH takes H from C.", "abbreviations": {"Me-amd": "N,N'-dimethylacetamidinate, C4H9N2"}, "about": "One reaction of two uncharged molecules in the gas. The first is a precursor for atomic layer or chemical vapour deposition, a fragment of one or the product of its earlier exchanges, and the other a co-reactant, etchant, by-product or radical that it may meet. Such reactions run where doses overlap, and are only analogues of those on a surface. The reaction was listed by rule, so the same pair may react faster in another way, and its molecules may never have been made. Each is taken as a monomer, though some, such as BH3 and many of Al's, dimerise. Formulas show which atoms are joined, and no multiple bonds.", "method": {"program": "PySCF 2.15.1, in Gaussian basis sets with density fitting. Elements beyond Kr have scalar-relativistic core potentials, and lighter ones no relativity.", "search": "The learned potential OrbMol-v2 searched each molecule's shapes, conformers and spins. It sought the path from random guesses with the bonds half made, and by drawing the free molecules together, and followed each saddle down on both sides. Isomers of one complex are taken to interconvert freely.", "structures": "The lowest few forms of each molecule and the lowest path's saddles were relaxed in ωB97X-D3(BJ), in def2-TZVP with def2-SVP on C and H. So were that path's intermediates, and the reactants' complex and the deepest one where the potential binds them by over 34 kJ/mol, in one whole spin. That functional also gave the harmonic vibrations (by finite differences), the dipoles, the Mayer bond orders and the Hirshfeld charges, whose free atoms are spherical, spin-restricted Hartree–Fock ones.", "energies": "Single points on those structures in def2-TZVPD, with no counterpoise correction. ωB97M-V is the main method, and each molecule has the spin that is lowest in it. Open shells are unrestricted, and so is a singlet saddle, pair's complex or molecule with a partly filled d shell, where ωB97X-D3(BJ) finds that lower. Those states were tested for stability only in that functional, from which the others start. The d⁰ molecules of Cr, Ru and Os were tested too, unless a doubt says otherwise, but are taken as open shells only where all four functionals prefer that by 8 kJ/mol or more, since exact exchange favours it. Other singlet molecules are restricted and untested. r²SCAN has no exact exchange, and usually puts barriers too low. Spin–orbit coupling is left out, but for the levels of free O, OH and halogen atoms, which are from separate first-order PBE0 runs in our DFT code.", "thermal_terms": "Ideal gases at 1 bar, of rigid rotors with unscaled harmonic vibrations, each in one conformer. The entropy of modes under about 100 cm⁻¹ is damped by Grimme's formula. All the methods share these terms.", "rates": "Transition-state theory from the free reactants over each saddle, with Eckart's tunnelling. That is in series with their meeting, as hard spheres 5 Å across, and with the products' parting, by detailed balance with such a meeting (or for a single product, with its falling apart at kT/h). They're forward rates, in the limit of high pressure, with any complex in a steady state. An error of 10 kJ/mol changes one eightfold at 300 °C. The shared entropies' error can be tenfold too, and isn't in the spread."}, "known_errors": ["Against measurements on small molecules, ωB97M-V missed three of our five marks. Its reaction enthalpies are off by 7 kJ/mol on average (8%) in 27 cases with no transition metal, which passed, and by 20 (24%) in 14 with one, which missed. Its 16 rates of abstraction are off threefold on average, which passed. Its 12 other rates are off twentyfold, and their changes between like cases by 106%, which missed. The worst are its only two of transition metals: Ti(NMe2)4 with NH3 is ten million times too slow, for no known reason, and Fe(CO)4 with H2, which changes spin, 20,000 times too fast. Its 20 activation energies are off by 7 kJ/mol (42%), which missed. In that order CCSD(T), which lacks that Ti case, is off by 6%, 16%, elevenfold, eightfold and 21%. Four more cases have no calculated rate. Nearly all the rates are of silanes and germanes, and none is of Mo, W, Ru, Rh or Ir, nor of an exchange between centres, a silylation, an addition to an oxo or a transfer of O.", "In 47 random cases with a rate, most of them small, a separate search from other random starts gave one over ten times higher in 1 (2%), by 300,000 times, and over ten times lower in 2.", "DFT refines only the potential's lowest saddle for a stage, unless that fails. "], "molecules": {"Sc(Me-amd)3": {"spin": "singlet", "reacting_bonds": ["C–H 1.10 Å, order 0.94"], "charges_e": ["Sc +0.50", "C -0.10"], "dipole_D": 1.21, "symmetry_number": 3}, "OH": {"spin": "doublet", "dipole_D": 1.75, "symmetry_number": 1}, "Sc(CH3NC(CH2)NCH3)(Me-amd)2": {"spin": "doublet", "charges_e": ["Sc +0.52"], "dipole_D": 0.16, "symmetry_number": 2}, "H2O": {"spin": "singlet", "reacting_bonds": ["O–H 0.96 Å, order 1.00"], "dipole_D": 2.05, "symmetry_number": 2}}, "reaction_enthalpy_at_298_K_kJ_mol": {"ωB97M-V": -84.3, "PW6B95-D3(BJ)": -87.5, "PBE0-D3(BJ)": -88.8, "r²SCAN-D4": -95.9, "range": "11.6 kJ/mol, 13% of their mean size", "signs": "agree"}, "of_which_zero_point_kJ_mol": -4.6, "reaction_entropy_at_298_K_J_mol_K": 24.1, "ωB97M-V_reaction_free_energy_at_1_bar_kJ_mol": {"100 °C": -93.5, "200 °C": -96.3, "300 °C": -99.3, "400 °C": -102.3}, "paths": [{"whole_spin": "doublet", "tries": 224, "path": "The lowest found. A lower one may exist.", "stages": [{"saddle_between": "the reactants' complex and the products' complex, by descents on the potential, whose saddle is like this one", "imaginary_mode_cm-1": "1345i", "enthalpy_over_the_free_reactants_at_298_K_kJ_mol": {"ωB97M-V": -18.2, "PW6B95-D3(BJ)": -24.7, "PBE0-D3(BJ)": -32.6, "r²SCAN-D4": -47.4, "range": "29.2 kJ/mol, 95% of their mean size", "signs": "agree"}, "of_which_zero_point_kJ_mol": -0.2, "entropy_at_298_K_J_mol_K": -167.7, "parting": ["C–H 1.23 Å, order 0.66"], "forming": ["O–H 1.30 Å, order 0.38"], "charge_on_the_first_reactants_atoms_e": 0.12, "spin_on_them": 0.38, "structure_Å": "Sc 0.00 0.00 0.00; C -0.71 2.92 1.60; H -1.64 3.50 1.76; H -0.13 3.44 0.84; H -0.13 2.96 2.54; N -0.97 1.57 1.15; C -1.56 0.68 1.92; C -1.99 0.95 3.34; H -2.90 0.38 3.60; H -1.19 0.64 4.03; H -2.18 2.02 3.51; N -1.68 -0.54 1.36; C -2.02 -1.68 2.20; H -3.06 -1.65 2.55; H -1.36 -1.78 3.08; H -1.91 -2.60 1.60; C 2.84 1.46 -1.21; H 3.31 0.80 -1.96; H 2.19 2.16 -1.76; H 3.64 2.05 -0.73; N 2.02 0.74 -0.25; C 2.50 -0.27 0.47; C 3.94 -0.74 0.40; H 4.00 -1.62 -0.26; H 4.60 0.04 -0.01; H 4.30 -1.03 1.39; N 1.59 -0.88 1.22; C 1.92 -2.09 1.95; H 2.64 -1.91 2.77; H 1.00 -2.49 2.40; H 2.34 -2.88 1.30; C -0.58 -3.10 -1.19; H 0.20 -3.50 -0.52; H -0.50 -3.65 -2.14; H -1.56 -3.35 -0.74; N -0.36 -1.68 -1.35; C -1.26 -0.91 -1.97; C -2.53 -1.45 -2.53; H -2.52 -2.51 -2.79; H -2.98 -0.83 -3.32; H -3.33 -1.35 -1.60; N -1.01 0.39 -1.88; C -1.97 1.37 -2.35; H -1.62 2.37 -2.06; H -2.08 1.36 -3.45; H -2.98 1.23 -1.91; O -3.91 -1.11 -0.46; H -3.13 -0.80 0.06"}], "lowest_complexes_found": [{"what": "the reactants' complex", "enthalpy_over_the_free_reactants_at_298_K_kJ_mol": {"ωB97M-V": -141.3, "PW6B95-D3(BJ)": -146.4, "PBE0-D3(BJ)": -135.5, "r²SCAN-D4": -160.4, "range": "24.9 kJ/mol, 17% of their mean size", "signs": "agree"}, "entropy_at_298_K_J_mol_K": -137.9, "parting": ["C–H 1.10 Å, order 0.94"], "forming": ["O–H 3.82 Å, order 0.00"], "other_bonds_between_the_two": ["Sc–O 1.98 Å, order 1.07"], "charge_on_the_first_reactants_atoms_e": 0.34, "spin_on_them": 0.97}]}], "rates": {"°C": [100, 200, 300, 400], "log10_rate_constant_cm3_per_molecule_and_s": {"ωB97M-V": [-12.6, -12.9, -13.0, -13.1], "PW6B95-D3(BJ)": [-11.7, -12.2, -12.4, -12.6], "PBE0-D3(BJ)": [-10.6, -11.3, -11.7, -12.0], "r²SCAN-D4": [-9.3, -9.8, -10.4, -10.8], "range": [3.3, 3.1, 2.6, 2.3]}, "ωB97M-V_log10_chance_per_collision": [-3.3, -3.7, -3.9, -4.0], "ωB97M-V_limited_at_300_°C_by": "a saddle", "ωB97M-V_tunnelling_factor_at_the_highest_saddle": [1.0, 1.0, 1.0, 1.0]}, "doubts": ["Some of these results are doubtful; see the notes after them."], "notes_on_the_results": {"doubts": ["Its highest saddle lies below the free reactants in electronic energy, where transition-state theory overstates the rate. No barrier was sought on the way into the complex before it."]}, "run_times": ["search over shapes, conformers and spins, with the learned potential OrbMol-v2, 2 runs (45 to 46 atoms): 242 to 251 s each on 16 vCPUs (AMD EPYC).", "ωB97X-D3(BJ) relaxations and vibrations, and single points in four functionals, in PySCF, 2 runs (45 to 46 atoms): 16,553 to 20,233 s each on 32 vCPUs (AMD EPYC).", "search over shapes, conformers and spins, with the learned potential OrbMol-v2, 2 runs (2 to 3 atoms): 9 to 13 s each on 4 vCPUs (Intel Xeon).", "ωB97X-D3(BJ) relaxations and vibrations, and single points in four functionals, in PySCF, 2 runs (2 to 3 atoms): 7 to 18 s each on 4 vCPUs (AMD EPYC).", "search for a reaction's path, with the learned potential OrbMol-v2 (48 atoms): 2,531 s on 16 vCPUs (AMD EPYC).", "ωB97X-D3(BJ) saddle search and vibrations, and single points in four functionals, in PySCF (48 atoms): 38,875 s on 32 vCPUs (Intel Xeon).", "ωB97X-D3(BJ) relaxation of a complex, its vibrations, and single points in four functionals, in PySCF (48 atoms): 23,993 s on 32 vCPUs (AMD EPYC).", "search for a reaction's path, with the learned potential OrbMol-v2 (48 atoms): 1,669 s on 32 vCPUs (Intel Xeon)."]}